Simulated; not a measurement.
{"formula": "Ba2Pd2Si", "space_group": "Fdd2", "property": "Bader charges", "method": {"name": "r²SCAN, with Bader's analysis of the density", "program": "our DFT code", "known_error": "In our tests on over 100 crystals, our DFT code's and VASP's mean charges of an element differed by 0.01 e in the median, and by about 0.3 e at most, in perchlorates, where our DFT code's match a calculation with all the electrons."}, "notes": ["A Bader charge is not an oxidation state: in a salt it's usually smaller, and in an alloy it also counts how the atoms share the space.", "Our own script averages the atoms' charges, and gives any maximum of the density on a bond between two like atoms of a non-metal or metalloid to those atoms.", "Electrons between the atoms, as in an electride, count as an atom's unless the density has a maximum there."], "caution": "The crystal's structure or ground state is in some doubt; see the notes after the results.", "structure": {"cell": {"a": 10.798, "b": 15.46, "c": 6.207}, "sites": [["Ba", "16b", 0.0805, 0.2, 0], ["Pd", "16b", 0.0943, 0.1294, 0.4916], ["Si", "8a", 0, 0, 0.2948]], "relaxed_in": "r²SCAN", "starting_structure": "a guess, made by putting other elements into a structure that a learned potential had relaxed, and scaling its cell"}, "values": {"mean_charges_e": {"Ba": 1.17, "Pd": -0.94, "Si": -0.46}, "mean_basin_volumes_Å3": {"Ba": 27.4, "Pd": 25.2, "Si": 24.4}}, "ground_state": {"method": "r²SCAN", "program": "our DFT code", "energy_above_hull_meV_per_atom": 38, "magnetic_order": "none"}, "notes_on_the_results": {"notes": ["The remaining notes are on the crystal's structure and ground state.", "The ground state's bands, in r²SCAN, touch or overlap only slightly, and that functional can close a real gap."]}, "run_times": {"this_property": ["Our DFT code, r²SCAN single point with Bader charges (10 atoms, 384 k-points): 53 s on 4 vCPUs (AMD EPYC)."]}}